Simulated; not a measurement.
{"material": "amorphous Si₁₈As₁₂Te₇₀", "family": "chalcogenide glasses", "design": {"Ge": 0, "As": 12, "Sb": 0, "Si": 18, "Ga": 0, "chalcogens": {"Te": 100}}, "nominal_atomic_percent": {"Si": 18, "As": 12, "Te": 70.0}, "method": "One small cell of this glass, which a learned potential quenched from the melt. r²SCAN-D3 in the DFT code relaxed the atoms without spin, in a cell whose volume the potential had set, and HSE06 was run on the result. A gap lies between a cell's highest filled and lowest empty levels at Γ. The gap without tail states leaves about four orbitals per hundred atoms out of each band. The formation energy is from the elements' crystals, with no correction. The quench is many orders of magnitude faster than any real melt's, and the glass has no hydrogen or pores, so a deposited film may be denser or lighter. This composition may crystallise or unmix when it is really melted. In tests r²SCAN-D3 lowered the potential's resting cells by 20 to 75 meV/atom, so the potential's structures are approximate.", "check_against_measurements": "None of these values has been checked against measurements.", "atoms_in_the_cell": {"As": 10, "Si": 14, "Te": 56}, "shows_crystalline_order": false, "formation_energy_ev_per_atom": 0.05, "r2scan_gap_ev": 0.716, "r2scan_gap_without_tail_states_ev": 1.122, "hse06_gap_ev": 1.067, "hse06_gap_without_tail_states_ev": 1.536, "relaxation": {"converged": true, "steps": 15, "energy_change_ev": -1.853, "largest_force_left_ev_per_angstrom": 0.059}, "structure_from_the_learned_potential": {"cubic_cell_side_angstrom": 14.131, "positions_angstrom": {"As": [[1.445, 11.942, 13.969], [6.57, 4.712, 2.048], [12.253, 13.363, 12.62], [2.136, 2.204, 7.929], [13.34, 1.014, 11.277], [7.804, 9.938, 5.541], [9.557, 12.032, 8.503], [3.776, 7.306, 1.178], [0.299, 5.704, 0.334], [0.453, 12.067, 3.745]], "Si": [[10.774, 12.129, 6.443], [10.303, 3.315, 1.463], [7.086, 2.368, 12.92], [7.644, 12.399, 12.92], [2.297, 6.87, 9.511], [13.451, 3.504, 0.562], [6.396, 9.767, 0.565], [1.289, 12.979, 8.746], [13.908, 6.264, 12.202], [13.196, 12.446, 8.977], [0.67, 5.322, 6.194], [6.858, 2.507, 1.168], [13.943, 13.664, 0.186], [10.923, 5.092, 6.709]], "Te": [[8.351, 8.577, 13.599], [13.881, 9.937, 0.263], [2.589, 12.245, 2.184], [0.531, 7.304, 7.757], [10.486, 5.917, 9.056], [5.378, 1.639, 5.076], [1.737, 0.262, 10.781], [2.692, 9.481, 5.228], [7.147, 12.082, 1.252], [9.08, 3.484, 6.005], [8.873, 1.379, 2.188], [4.255, 0.034, 13.64], [4.588, 7.781, 8.967], [12.995, 3.62, 6.676], [9.846, 11.073, 4.371], [4.307, 11.713, 5.164], [5.792, 3.892, 9.024], [4.469, 9.877, 13.061], [7.339, 13.797, 5.164], [4.637, 7.675, 6.177], [11.393, 3.02, 13.301], [12.011, 0.55, 8.928], [8.478, 7.441, 4.861], [12.138, 6.878, 0.966], [2.524, 10.8, 8.998], [4.884, 11.818, 7.917], [12.811, 10.782, 7.123], [4.738, 1.482, 8.111], [4.874, 2.01, 11.799], [5.638, 8.517, 2.61], [0.565, 6.413, 3.904], [3.086, 5.535, 3.084], [8.475, 9.693, 8.062], [13.602, 9.747, 3.006], [11.467, 0.319, 5.909], [1.362, 8.121, 11.534], [7.788, 13.916, 7.905], [9.06, 5.501, 1.613], [1.109, 1.766, 0.111], [8.641, 0.496, 12.159], [13.997, 4.278, 10.675], [11.543, 7.13, 12.383], [12.792, 13.511, 2.419], [2.75, 3.911, 5.993], [13.145, 11.316, 11.239], [11.247, 7.073, 5.159], [9.759, 3.432, 10.042], [12.403, 3.332, 2.866], [9.54, 10.779, 12.424], [6.959, 5.146, 6.72], [2.62, 4.522, 10.365], [8.026, 4.534, 11.977], [4.811, 1.3, 2.017], [1.556, 0.023, 6.544], [5.753, 11.68, 11.354], [5.36, 5.59, 14.016]]}}, "structure_relaxed_by_dft": {"cubic_cell_side_angstrom": 14.131, "positions_angstrom": {"As": [[1.447, 12.013, 14.125], [6.624, 4.652, 1.885], [12.289, 13.425, 12.466], [1.977, 2.223, 7.958], [13.331, 1.103, 11.18], [7.666, 9.707, 5.724], [9.556, 12.07, 8.55], [3.762, 7.249, 1.254], [0.261, 5.597, 0.365], [0.061, 12.584, 3.708]], "Si": [[10.752, 12.273, 6.478], [10.366, 3.269, 1.481], [7.126, 2.181, 12.835], [7.822, 12.184, 12.739], [2.395, 6.902, 9.588], [13.448, 3.377, 0.572], [6.493, 9.674, 0.428], [1.294, 12.999, 8.674], [13.951, 6.215, 12.227], [13.231, 12.392, 8.961], [0.776, 5.454, 6.226], [6.896, 2.432, 1.071], [13.88, 13.668, 0.101], [10.942, 5.285, 6.81]], "Te": [[7.943, 8.399, 12.882], [14.046, 9.947, 0.579], [2.322, 12.691, 2.331], [0.626, 7.399, 7.854], [10.273, 6.161, 9.095], [5.123, 1.386, 5.467], [1.696, 0.309, 10.708], [2.72, 9.222, 5.255], [7.493, 11.881, 1.112], [9.277, 3.496, 6.125], [8.845, 1.439, 2.313], [4.766, 13.98, 13.685], [4.68, 7.905, 9.149], [13.014, 3.828, 6.662], [9.446, 11.277, 4.583], [4.02, 11.616, 5.015], [5.963, 3.788, 8.984], [4.377, 10.166, 13.268], [7.22, 13.563, 5.498], [4.69, 7.572, 6.401], [11.423, 2.879, 13.325], [12.121, 0.544, 8.906], [8.536, 7.452, 4.565], [12.143, 6.856, 0.953], [2.662, 10.895, 8.96], [4.898, 11.789, 7.646], [12.686, 10.737, 7.132], [4.591, 1.398, 8.227], [4.76, 1.994, 11.973], [5.558, 8.717, 2.56], [0.745, 6.317, 3.828], [3.276, 5.404, 3.063], [8.548, 9.677, 8.202], [13.856, 10.032, 3.368], [11.367, 0.304, 5.585], [1.566, 8.007, 11.715], [7.927, 14.078, 8.178], [9.114, 5.486, 1.575], [1.145, 1.718, 0.11], [8.686, 0.334, 11.997], [13.959, 4.418, 10.508], [11.559, 7.026, 12.332], [12.377, 13.481, 2.066], [2.815, 3.996, 6.161], [13.137, 11.248, 11.242], [11.184, 7.276, 5.265], [9.61, 3.517, 9.73], [12.433, 3.383, 2.891], [9.629, 10.504, 12.196], [6.905, 4.933, 6.69], [2.579, 4.466, 10.208], [8.372, 4.305, 12.164], [4.739, 1.443, 1.9], [1.414, 0.122, 6.494], [5.666, 11.738, 11.393], [5.383, 5.745, 13.958]]}}, "run_times": ["a learned potential's quench at 0.5 K/ps in LAMMPS, 4 melts to a run, 4 runs (400 atoms): 5,148 to 7,121 s each on 4 vCPUs (AMD EPYC, Intel Xeon).", "a learned potential's quench of 6 small cells in LAMMPS (80 atoms): 236 s on 4 vCPUs (AMD EPYC).", "r²SCAN-D3 relaxation, 6 runs (80 to 83 atoms): 108 to 656 s each on 16 vCPUs (AMD EPYC, Intel Xeon).", "r²SCAN-D3 single point, 6 runs (80 to 83 atoms): 10 to 15 s each on 16 vCPUs (AMD EPYC).", "HSE06 single point, 6 runs (80 to 83 atoms): 31 to 71 s each on 16 vCPUs (AMD EPYC, Intel Xeon)."]}